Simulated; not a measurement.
{"formula": "PdPt3Sb8", "space_group": "R-3", "property": "Bader charges", "method": {"name": "r²SCAN, with Bader's analysis of the density", "program": "our DFT code", "known_error": "In our tests on over 100 crystals, our DFT code's and VASP's mean charges of an element differed by 0.01 e in the median, and by about 0.3 e at most, in perchlorates, where our DFT code's match a calculation with all the electrons."}, "notes": ["Sites are numbered by element in the order of the structure's list, and are given only where an element's atoms differ by 0.05 e or more.", "A Bader charge is not an oxidation state: in a salt it's usually smaller, and in an alloy it also counts how the atoms share the space.", "Our own script averages the atoms' charges, and gives any maximum of the density on a bond between two like atoms of a non-metal or metalloid to those atoms.", "Electrons between the atoms, as in an electride, count as an atom's unless the density has a maximum there.", "The values leave out spin–orbit coupling."], "values": {"mean_charges_e": {"Pd": -0.53, "Pt": -0.88, "Sb": 0.4}, "charges_of_unlike_sites_e": {"Sb1": 0.44, "Sb2": 0.38}, "mean_basin_volumes_Å3": {"Pd": 19.8, "Pt": 22.9, "Sb": 23.4}}, "structure": {"cell": {"a": 9.215, "c": 11.253}, "sites": [["Pd", "3a", 0, 0, 0], ["Pt", "9e", 0.5, 0, 0], ["Sb", "6c", 0, 0, 0.3753], ["Sb", "18f", 0.0003, 0.2506, 0.8754]], "relaxed_in": "r²SCAN", "starting_structure": "a guess, made by putting other elements into another crystal's structure, and relaxing or resizing it with learned potentials"}, "ground_state": {"method": "r²SCAN", "program": "our DFT code", "energy_above_hull_meV_per_atom": 1, "magnetic_order": "none"}, "run_times": {"this_property": ["Our DFT code, r²SCAN single point with Bader charges (12 atoms, 432 k-points): 15 s on 16 vCPUs (AMD EPYC)."]}}